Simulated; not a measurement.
{"formula": "NbPS6", "space_group": "I4_1/acd", "property": "band gap", "method": {"name": "HSE06, without phonons or spin–orbit coupling, but for the values that name the coupling", "program": "dft", "known_error": "In our tests on 150 semiconductors to which it gave 1 to 4 eV, HSE06 missed the measured gap by 0.3 eV on average, and was up to about 1 eV too narrow in ionic ones."}, "values": {"band_gap_eV": 1.27, "gap_type": "direct", "valence_top_at": "Γ", "conduction_bottom_at": "Γ", "least_direct_gap_eV": 1.27, "band_gap_with_spin_orbit_eV": 1.28}, "structure": {"origin_choice": 2, "cell": {"a": 15.948, "c": 13.201}, "sites": [["Nb", "16f", 0.0757, 0.3257, 0.125], ["P", "16e", 0.4307, 0, 0.25], ["S", "32g", 0.0012, 0.0304, 0.6255], ["S", "32g", 0.0439, 0.2041, 0.0015], ["S", "32g", 0.1454, 0.1025, 0.768]], "relaxed_in": "r²SCAN+rVV10", "starting_structure": "a guess, made by putting other elements into another crystal's structure, and relaxing or resizing it with learned potentials"}, "ground_state": {"method": "r²SCAN+rVV10", "program": "dft", "energy_above_hull_meV_per_atom": 1, "band_gap_eV": 0.65, "magnetic_order": "none"}, "notes_on_the_results": {"notes": ["The gap with spin–orbit coupling is HSE06's, plus the 0.01 eV that the coupling adds to the gap in r²SCAN on this structure."]}, "run_times": {"this_property": ["HSE06 single point with band energies (64 atoms, 4 k-points, bands at 2 k-points): 46 s on 32 vCPUs (AMD EPYC).", "r²SCAN single point, 2 runs (64 atoms): 11 s (2×2×2 k-mesh) and 19 s (3×3×3 k-mesh) on 16 vCPUs (AMD EPYC).", "r²SCAN single point with band energies, 2 runs (64 atoms, 3×3×3 k-mesh): 16 s (bands at 3 k-points) and 33 s (bands at 13 k-points) on 16 vCPUs (AMD EPYC).", "r²SCAN+SOC single point with band energies (64 atoms, 2×2×2 k-mesh, with a search for the band edges over many further k-points): 1.9 min on 16 vCPUs (AMD EPYC).", "Together these used 76 vCPU-minutes.", "Of these, the runs added for a study of the band edges with spin–orbit coupling (methods run: r²SCAN, r²SCAN+SOC) used 52 vCPU-minutes.", "A calculation may also rest on runs that weren't added for it."]}}